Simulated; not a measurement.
{"formula": "Pb4Gd3BiO14", "space_group": "R-3m", "property": "effective masses", "method": {"name": "r²SCAN without spin–orbit coupling or phonons, as the bare bands' conductivity masses, averaged over each edge's carriers at 300 K", "program": "The DFT code and BoltzTraP2 26.3.1", "known_error": "We have no test on magnets, whose masses depend strongly on the functional."}, "notes": ["A carrier's mass is the harmonic mean over directions.", "The distance to the next band is the least at one k-point, among the states within 0.1 eV of the edge.", "The masses are averaged over magnetic domains.", "A density-of-states mass is that of one band with both spins which would hold as many carriers.", "The moments are held in their order, which a real crystal may have lost at 300 K. Another order, even of nearly the same energy, can halve or double a heavy mass.", "Coordinates of k are in the reciprocal axes of the conventional cell.", "The remaining notes are on the crystal's structure and ground state.", "The gap in r²SCAN is typically 20 to 30% too narrow, by our tests.", "r²SCAN can choose the wrong magnetic order, or give one to a crystal that really has none."], "caution": "The crystal's structure or ground state is in some doubt; see the notes after the results.", "values": {"electron_mass_mₑ": 0.57, "electron_masses_by_direction_mₑ": {"in the ab plane": 0.64, "along c": 0.46}, "electron_density_of_states_mass_mₑ": 0.45, "effective_density_of_conduction_states_at_300_K_per_cm3": 7.5e+18, "conduction_bottom_at": "Γ", "distance_to_the_next_conduction_band_of_its_spin_eV": 1.92, "distance_to_the_conduction_bottom_of_the_other_spin_eV": 0.02, "hole_mass_mₑ": 1.6, "hole_masses_by_direction_mₑ": {"in the ab plane": 3.9, "along c": 0.74}, "hole_density_of_states_mass_mₑ": 2.1, "effective_density_of_valence_states_at_300_K_per_cm3": 7.5e+19, "valence_top_at": "zone-boundary point k = (0, 0, 1.5)", "distance_to_the_next_valence_band_of_its_spin_eV": 0.0, "distance_to_the_valence_top_of_the_other_spin_eV": 0.06}, "structure": {"cell": {"a": 7.635, "c": 18.639}, "sites": [["Pb", "3a", 0, 0, 0], ["Pb", "9d", 0.5, 0, 0.5], ["Gd", "9e", 0.5, 0, 0], ["Bi", "3b", 0, 0, 0.5], ["O", "6c", 0, 0, 0.3723], ["O", "18h", 0.1448, 0.8552, 0.1993], ["O", "18h", 0.1464, 0.8536, 0.9483]], "relaxed_in": "r²SCAN", "starting_structure": "a guess, made by putting other elements into another crystal's structure, and relaxing or resizing it with learned potentials"}, "ground_state": {"method": "r²SCAN", "program": "dft", "energy_above_hull_meV_per_atom": 3, "magnetic_order": "ferrimagnetic", "kind_of_order_is_decided_in_this_method": false}, "notes_on_the_results": {"notes": ["The remaining notes are on the crystal's structure and ground state.", "The magnetic order is undecided, since the lowest states are too close to rank with confidence."]}, "run_times": {"this_property": ["r²SCAN single point with band energies, 6 runs (22 atoms, 128 k-points, spin-polarised): from 41 s (bands at 53 k-points) to 3.0 min (bands at 320 k-points) on 16 vCPUs (Intel Xeon), summing to 9.5 min.", "BoltzTraP2, band interpolation and Boltzmann transport (22 atoms, 12 bands, 633 irreducible k-points): 30 s on 4 vCPUs (Intel Xeon).", "Together these used 2.6 vCPU-hours."]}}